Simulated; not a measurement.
{"title": "Diffusion of Re through TaSi₂, as an interstitial", "series": ["Guests in TaSi₂, between the sites", "Re in silicides, between the sites"], "method": "Plane-wave PAW DFT in our DFT code, in a neutral periodic cell of the ideal crystal, of fixed size, at 0 K, with no zero-point energy or spin–orbit coupling. The learned potential PET-OMat-S 1.0 proposed starting structures, and gives none of the values. r²SCAN relaxed them with quicker settings: a 2×2×2 k-mesh, a smearing of 0.2 eV, coarser grids, larger cores for a host's late metals, and plane waves that fade out around 390 eV. r²SCAN's energies are single points at those structures, on a 5×5×5 mesh (interpolated from a coarser one) with that cutoff at 450 eV and a search for lower electronic and magnetic states, and are extrapolated from a smearing of 0.1 eV to none. PBEsol, RPBE and optB86b-vdW gave single points on the coarse mesh, with spin only where r²SCAN has moments and with those structures stretched to each one's own lattice, and take r²SCAN's correction for the mesh. Tantalum has 13 valence electrons.", "search": "The potential found 16 forms and tried 69 paths between them. r²SCAN then made 21 relaxations, screened the saddles that could matter by single points, and made 13 climbing-image elastic bands, from bent starts. No saddle's vibrations were calculated. The search lets the guest push out a host atom that stays near, but adds no other defect to the ideal crystal. This is diffusion through the perfect lattice, while in a real film grain boundaries are often much faster.", "definitions": "The migration barrier is the highest saddle of the lowest path found on which the guest can travel without end, over the defect's lowest form. The highest saddle over the guest's own element is the solution energy plus the barrier. The guest comes from hexagonal close-packed Re. A relaxation volume is by how much the defect would swell the crystal at a fixed shape (which the bulk modulus also assumes), and directions are on the conventional cell's three axes.", "known_errors": "Interstitials' barriers in compounds haven't been checked against measurements. In tests, a final mesh 1.6 times as dense moved 9 barriers by 0.01 eV on average (0.4% of their size, and 0.03 eV at most), and 21 vacancies' formation energies by 0.03 eV on average (1.4% of their size, and 0.13 eV at most). Cells of twice the size moved 14 barriers by 0.09 eV on average (3.0% of their size, and 0.39 eV at most), and 12 vacancies' formation energies by 0.07 eV on average (2.3% of their size, and 0.29 eV at most). VASP in our DFT code's place moved 7 barriers by 0.01 eV on average (0.3% of their size, and 0.02 eV at most), and 4 vacancies' formation energies by 0.01 eV on average (0.3% of their size, and 0.02 eV at most). The search can miss a lower path or form. Of 53 routes that a test searched again, twice as hard and with other potentials, 4 ended with a saddle or a resting form over 0.1 eV lower, and 2 with one that much higher, by up to 23% of the barrier. ", "host": {"name": "TaSi₂", "structure": "CrSi₂ type", "space_group": "P6_222 (180)", "r²SCAN lattice constants, Å": [4.777, 4.777, 6.556], "r²SCAN bulk modulus, GPa": 196, "supercell": "162 sites, at least 13.11 Å from their images", "formation energy, eV per atom": {"r²SCAN": -0.46, "PBEsol": -0.58, "RPBE": -0.44, "optB86b-vdW": -0.45}, "r²SCAN mean Bader charges, e": {"Ta": 0.94, "Si": -0.47}, "r²SCAN chemical potentials, in eV from the pure elements'": {"Ta-rich": {"Ta": 0.0, "Si": -0.69}, "Si-rich": {"Ta": -1.38, "Si": 0.0}}}, "values": {"migration barrier, eV": {"r²SCAN": 1.75, "PBEsol": 1.65, "RPBE": 1.64, "optB86b-vdW": 1.65}, "solution energy, eV": {"r²SCAN": 4.28, "PBEsol": 4.39, "RPBE": 3.98, "optB86b-vdW": 4.09}, "highest saddle over the guest's own element, eV": {"r²SCAN": 6.03, "PBEsol": 6.04, "RPBE": 5.62, "optB86b-vdW": 5.74}, "directions": "That barrier is for travel in all three dimensions.", "agreement": "r²SCAN, PBEsol, RPBE and optB86b-vdW put the migration barrier from 1.64 to 1.75 eV, a spread of 6% of r²SCAN's value."}, "rates": {"about": "Each is log₁₀ of a rate in s⁻¹, as ν exp(−E/kT) with that functional's energy. ν is 3.1 THz, the frequency in a sine-shaped well of the limiting hop's r²SCAN height, length and mass. That leaves out the entropy and the number of equivalent hops, which can add two or more decades, and an error of 0.1 eV is 0.75 decades at 400 °C.", "one interstitial's passages over the highest saddle": {"100 °C": {"r²SCAN": -11.1, "PBEsol": -9.8, "RPBE": -9.6, "optB86b-vdW": -9.8}, "400 °C": {"r²SCAN": -0.6, "PBEsol": 0.2, "RPBE": 0.2, "optB86b-vdW": 0.1}, "800 °C": {"r²SCAN": 4.3, "PBEsol": 4.8, "RPBE": 4.8, "optB86b-vdW": 4.7}}}, "the lowest form, in r²SCAN": {"form": "The guest lies off the sites, 1.78 Å from the nearest.", "guest's nearest atoms' distances, Å": {"Si": [2.24, 2.24, 2.24, 2.24], "Ta": [2.72, 2.72, 2.72, 2.72]}, "guest's Bader charge, e": -2.53, "guest's Bader volume, Å³": 20.8, "guest's moment, μB": 0.0, "relaxation volume, Å³": 25.0, "atoms around the guest (x y z from it, Å)": "Si -1.61 -0.79 -1.35; Si 1.60 0.79 -1.34; Si 1.60 -0.78 1.35; Si -1.60 0.79 1.35; Ta 1.29 -2.13 -1.08; Ta -1.29 2.13 -1.08; Ta -1.29 -2.13 1.09; Ta 1.29 2.13 1.09; Ta 0.00 0.00 -3.23; Ta 0.00 0.00 3.23"}, "the highest saddle, in r²SCAN": {"on a hop in which": "the guest moves 2.09 Å and an atom of Si moves 1.09 Å", "guest's nearest atoms' distances, Å": {"Si": [2.28, 2.3, 2.6, 2.62, 2.77, 2.79], "Ta": [2.56, 2.6]}, "guest's moment, μB": 0.0, "relaxation volume, Å³": 21.4, "atoms around the guest (x y z from it, Å)": "Si 1.49 0.80 -1.53; Si -1.12 -0.68 1.89; Ta -2.08 -1.32 -0.69; Si 0.41 -2.47 -0.67; Ta 1.77 0.94 1.65; Si -1.92 1.65 -0.67; Si 1.52 -1.76 1.50; Si -0.75 2.19 1.56; Ta 0.48 2.96 -0.65; Ta -0.74 0.85 -2.87; Ta 2.81 -1.18 -0.66; Si -0.73 -1.85 -2.84"}, "path": {"about": "Energies here are r²SCAN's with the quicker settings, over form A, which is the lowest with the final ones. These hops can be repeated without end, and each round advances the guest by 4.14 Å along [1 -1 0] on average.", "forms": {"A": {"energy, eV": 0.0, "form": "The guest lies off the sites, 1.78 Å from the nearest."}, "B": {"energy, eV": 1.56, "form": "The guest lies off the sites, 1.2 Å from the nearest. Empty or shared site: Si (1.2 Å from the guest). An atom of Si (2.3 Å from the guest) lies off the sites, 2.21 Å from an atom of Si."}, "C": {"energy, eV": 1.31, "form": "The guest lies off the sites, 1.31 Å from the nearest. Empty or shared sites: Si (1.3 Å from the guest), Si (1.3 Å from the guest). An atom of Si lies off the sites, 2.23 Å from the guest. An atom of Si lies off the sites, 2.23 Å from the guest."}}, "hops": [{"from": "A", "to": "B", "in which": "the guest moves 2.09 Å and an atom of Si moves 1.09 Å", "top, eV": 1.7}, {"from": "B", "to": "C", "in which": "an atom of Si moves 0.95 Å", "top, eV": 1.6}, {"from": "C", "to": "B", "in which": "an atom of Si moves 0.95 Å", "top, eV": 1.6}, {"from": "B", "to": "A", "in which": "the guest moves 2.09 Å and an atom of Si moves 1.09 Å", "top, eV": 1.7}]}, "run_times": ["r²SCAN relaxation of the perfect supercell, in our DFT code (162 atoms): 145 s on 16 vCPUs (AMD EPYC).", "r²SCAN single points at the full cutoff, on the fine mesh with a search for lower electronic states, and on the coarse mesh, in our DFT code (162 atoms): 478 s on 32 vCPUs (AMD EPYC).", "single points in PBEsol, RPBE, optB86b-vdW, in our DFT code (162 atoms): 154 s on 8 vCPUs (AMD EPYC).", "relaxations of a reference crystal or molecule in each functional, in our DFT code, 8 runs (1 to 9 atoms): 5 to 46 s each on 8 vCPUs (AMD EPYC).", "a search for forms and paths with the learned potential PET-OMat-S 1.0, which only proposes structures (163 atoms): 1,181 s on 8 vCPUs (AMD EPYC).", "a stretch of the search for the lowest path, which is many r²SCAN relaxations and elastic bands, in our DFT code (163 atoms): 420 s on one H100.", "r²SCAN single points at the full cutoff, on the fine mesh with a search for lower electronic states, and on the coarse mesh, in our DFT code, 4 runs (163 atoms): 35 to 43 s each on one H100.", "single points in PBEsol, RPBE, optB86b-vdW, in our DFT code (163 atoms): 27 s on one H100."]}